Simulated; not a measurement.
{"reaction": "RhCp(CO)2 + HI → RhI(CO)2 + CpH", "what": "Protolysis in the gas: the I of HI takes the place of Cp on Rh, and that leaves with its H.", "abbreviations": {"CpH": "cyclopentadiene, C5H6", "Cp": "cyclopentadienyl, C5H5"}, "about": "One reaction of two uncharged molecules in the gas. The first is a precursor for atomic layer or chemical vapour deposition, a fragment of one or the product of its earlier exchanges, and the other a co-reactant, etchant, by-product or radical that it may meet. Such reactions run where doses overlap, and are only analogues of those on a surface. The reaction was listed by rule, so the same pair may react faster in another way, and its molecules may never have been made. Each is taken as a monomer, though some, such as BH3 and many of Al's, dimerise. Formulas show which atoms are joined, and no multiple bonds.", "method": {"program": "PySCF 2.15.1, in Gaussian basis sets with density fitting. Elements beyond Kr have scalar-relativistic core potentials, and lighter ones no relativity.", "search": "The learned potential OrbMol-v2 searched each molecule's shapes, conformers and spins. It sought the path from random guesses with the bonds half made, and by drawing the free molecules together, and followed each saddle down on both sides. Isomers of one complex are taken to interconvert freely.", "structures": "The lowest few forms of each molecule and the lowest path's saddles were relaxed in ωB97X-D3(BJ), in def2-TZVP with def2-SVP on C and H. So were that path's intermediates, and the reactants' complex and the deepest one where the potential binds them by over 34 kJ/mol, in one whole spin. That functional also gave the harmonic vibrations (by finite differences), the dipoles, the Mayer bond orders and the Hirshfeld charges, whose free atoms are spherical, spin-restricted Hartree–Fock ones.", "energies": "Single points on those structures in def2-TZVPD, with no counterpoise correction. ωB97M-V is the main method, and each molecule has the spin that is lowest in it. Open shells are unrestricted, and so is a singlet saddle, pair's complex or molecule with a partly filled d shell, where ωB97X-D3(BJ) finds that lower. Those states were tested for stability only in that functional, from which the others start. The d⁰ molecules of Cr, Ru and Os were tested too, unless a doubt says otherwise, but are taken as open shells only where all four functionals prefer that by 8 kJ/mol or more, since exact exchange favours it. Other singlet molecules are restricted and untested. r²SCAN has no exact exchange, and usually puts barriers too low. Spin–orbit coupling is left out, but for the levels of free O, OH and halogen atoms, which are from separate first-order PBE0 runs in our DFT code.", "CCSD(T)": "On restricted Hartree–Fock orbitals with a frozen core, in def2-TZVPP, plus MP2's change on going to def2-QZVPP. It isn't extrapolated to a complete basis. Transition metals' outer s and p shells, and the d shells of Ga to Br and In to I, are correlated in these valence bases with no counterpoise correction, which overbinds their saddles and complexes (by up to 26 kJ/mol, or 39%, in a few tests in MP2).", "thermal_terms": "Ideal gases at 1 bar, of rigid rotors with unscaled harmonic vibrations, each in one conformer. The entropy of modes under about 100 cm⁻¹ is damped by Grimme's formula. All the methods share these terms.", "rates": "Transition-state theory from the free reactants over each saddle, with Eckart's tunnelling. That is in series with their meeting, as hard spheres 5 Å across, and with the products' parting, by detailed balance with such a meeting (or for a single product, with its falling apart at kT/h). They're forward rates, in the limit of high pressure, with any complex in a steady state. An error of 10 kJ/mol changes one eightfold at 300 °C. The shared entropies' error can be tenfold too, and isn't in the spread."}, "known_errors": ["Against measurements on small molecules, ωB97M-V missed three of our five marks. Its reaction enthalpies are off by 7 kJ/mol on average (8%) in 27 cases with no transition metal, which passed, and by 20 (24%) in 14 with one, which missed. Its 16 rates of abstraction are off threefold on average, which passed. Its 12 other rates are off twentyfold, and their changes between like cases by 106%, which missed. The worst are its only two of transition metals: Ti(NMe2)4 with NH3 is ten million times too slow, for no known reason, and Fe(CO)4 with H2, which changes spin, 20,000 times too fast. Its 20 activation energies are off by 7 kJ/mol (42%), which missed. In that order CCSD(T), which lacks that Ti case, is off by 6%, 16%, elevenfold, eightfold and 21%. Four more cases have no calculated rate. Nearly all the rates are of silanes and germanes, and none is of Mo, W, Ru, Rh or Ir, nor of an exchange between centres, a silylation, an addition to an oxo or a transfer of O.", "In 47 random cases with a rate, most of them small, a separate search from other random starts gave one over ten times higher in 1 (2%), by 300,000 times, and over ten times lower in 2.", "DFT refines only the potential's lowest saddle for a stage, unless that fails. "], "molecules": {"RhCp(CO)2": {"spin": "singlet", "reacting_bonds": ["Rh–C 2.23 Å, order 0.39; summed over that group's 5 donor atoms, 1.68"], "charges_e": ["Rh +0.21"], "dipole_D": 2.34, "symmetry_number": 1}, "HI": {"spin": "singlet", "reacting_bonds": ["H–I 1.61 Å, order 0.99"], "dipole_D": 0.51, "symmetry_number": 1}, "RhI(CO)2": {"spin": "singlet", "reacting_bonds": ["Rh–I 2.53 Å, order 0.92"], "charges_e": ["Rh +0.21"], "dipole_D": 3.03, "symmetry_number": 1}, "CpH": {"spin": "singlet", "reacting_bonds": ["H–C 1.11 Å, order 0.92"], "dipole_D": 0.49, "symmetry_number": 2}}, "reaction_enthalpy_at_298_K_kJ_mol": {"ωB97M-V": 70.1, "PW6B95-D3(BJ)": 68.2, "PBE0-D3(BJ)": 64.7, "r²SCAN-D4": 70.7, "CCSD(T)": 78.9, "range": "14.2 kJ/mol, 20% of their mean size", "signs": "agree"}, "of_which_zero_point_kJ_mol": 9.2, "reaction_entropy_at_298_K_J_mol_K": 32.2, "ωB97M-V_reaction_free_energy_at_1_bar_kJ_mol": {"100 °C": 58.1, "200 °C": 55.0, "300 °C": 52.1, "400 °C": 49.3}, "paths": [{"whole_spin": "singlet", "tries": 176, "path": "The lowest found. A lower one may exist.", "stages": [{"saddle_between": "the reactants' complex and the products' complex, by descents in DFT", "imaginary_mode_cm-1": "1202i", "enthalpy_over_the_free_reactants_at_298_K_kJ_mol": {"ωB97M-V": 93.3, "PW6B95-D3(BJ)": 83.3, "PBE0-D3(BJ)": 72.4, "r²SCAN-D4": 67.7, "range": "25.6 kJ/mol, 32% of their mean size", "signs": "agree"}, "of_which_zero_point_kJ_mol": -1.2, "entropy_at_298_K_J_mol_K": -150.1, "parting": ["Rh–C 2.25 Å, order 0.39; summed over that group's 5 donor atoms, 1.66", "H–I 2.03 Å, order 0.48"], "forming": ["Rh–I 3.61 Å, order 0.13", "H–C 1.34 Å, order 0.47"], "charge_on_the_first_reactants_atoms_e": 0.42, "structure_Å": "Rh 0.00 0.00 0.00; C -0.82 0.41 2.19; H -1.40 0.30 3.11; C -1.00 1.55 1.29; H -1.97 1.99 1.04; C 0.25 2.06 0.88; H 0.41 2.93 0.24; C 1.27 1.21 1.42; H 2.34 1.32 1.26; C 0.63 0.19 2.16; H 1.14 -0.61 2.69; C 0.94 -1.52 -0.61; O 1.52 -2.44 -0.95; C -0.97 0.07 -1.62; O -1.57 0.14 -2.59; I -2.53 -2.30 1.17; H -1.44 -0.66 1.68"}], "lowest_complexes_found": [{"what": "the products' complex", "enthalpy_over_the_free_reactants_at_298_K_kJ_mol": {"ωB97M-V": -47.7, "PW6B95-D3(BJ)": -42.8, "PBE0-D3(BJ)": -50.5, "r²SCAN-D4": -46.3, "range": "7.7 kJ/mol, 16% of their mean size", "signs": "agree"}, "entropy_at_298_K_J_mol_K": -141.6, "parting": ["Rh–C 2.33 Å, order 0.35; summed over that group's 5 donor atoms, 0.73", "H–I 5.28 Å, order 0.00"], "forming": ["Rh–I 2.62 Å, order 0.76", "H–C 1.10 Å, order 0.92"], "charge_on_the_first_reactants_atoms_e": 0.23}]}], "rates": {"°C": [100, 200, 300, 400], "log10_rate_constant_cm3_per_molecule_and_s": {"ωB97M-V": [-27.0, -24.3, -22.5, -21.2], "PW6B95-D3(BJ)": [-25.6, -23.2, -21.6, -20.4], "PBE0-D3(BJ)": [-24.2, -22.0, -20.6, -19.6], "r²SCAN-D4": [-23.8, -21.7, -20.3, -19.3], "range": [3.2, 2.6, 2.2, 1.9]}, "ωB97M-V_log10_chance_per_collision": [-17.4, -14.7, -13.0, -11.7], "ωB97M-V_limited_at_300_°C_by": "a saddle", "ωB97M-V_tunnelling_factor_at_the_highest_saddle": [2.5, 1.8, 1.5, 1.3]}, "run_times": ["search over shapes, conformers and spins, with the learned potential OrbMol-v2, 4 runs (2 to 15 atoms): 7 to 73 s each on 4 vCPUs (AMD EPYC, Intel Xeon).", "ωB97X-D3(BJ) relaxations and vibrations, and single points in four functionals, in PySCF (15 atoms): 1,182 s on 8 vCPUs (AMD EPYC).", "ωB97X-D3(BJ) relaxations and vibrations, and single points in four functionals, in PySCF, 2 runs (2 to 11 atoms): 11 to 154 s each on 4 vCPUs (AMD EPYC).", "ωB97X-D3(BJ) relaxations and vibrations, and single points in four functionals, in PySCF (6 atoms): 2,351 s on 16 vCPUs (AMD EPYC).", "search for a reaction's path, with the learned potential OrbMol-v2, 2 runs (17 atoms): 571 to 677 s each on 16 vCPUs (AMD EPYC).", "ωB97X-D3(BJ) saddle search and vibrations, and single points in four functionals, in PySCF (17 atoms): 3,573 s on 8 vCPUs (AMD EPYC).", "ωB97X-D3(BJ) relaxation of a complex, its vibrations, and single points in four functionals, in PySCF (17 atoms): 1,979 s on 8 vCPUs (AMD EPYC).", "CCSD(T) in a triple-zeta basis, and MP2 in that and a quadruple-zeta one, in PySCF (15 atoms): 4,717 s on 32 vCPUs (Intel Xeon).", "CCSD(T) in a triple-zeta basis, and MP2 in that and a quadruple-zeta one, in PySCF (2 atoms): 5 s on 4 vCPUs (AMD EPYC).", "CCSD(T) in a triple-zeta basis, and MP2 in that and a quadruple-zeta one, in PySCF (6 atoms): 530 s on 16 vCPUs (AMD EPYC).", "CCSD(T) in a triple-zeta basis, and MP2 in that and a quadruple-zeta one, in PySCF (11 atoms): 295 s on 8 vCPUs (AMD EPYC)."]}